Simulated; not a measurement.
{"material": "SiC₂N₄(100) on Ni(100)", "what": "A dielectric film's permittivity, and the inverse capacitance of its ideal interface, calculated in r²SCAN+rVV10", "method": "The two crystals were to be joined by the learned potential PET-MAD, and then relaxed and gated in r²SCAN+rVV10.", "no_value": "The search with the learned potential PET-MAD found no abrupt interface. In its best placings, atoms crossed it, moved far, formed molecules or collapsed together.", "bulk_crystal": {"method": "The dielectric response of the film's bulk crystal in r²SCAN+rVV10, along the film's normal, at 0 K and in a fixed cell", "program": "dft", "known_error": "Against measurements, the electronic value was 5% too high on average (41 crystals). The static one was a median of 5% off (43), but up to 60% too high where a mode is soft, and over three times too high in rutile.", "why_null": "The crystal has an unstable mode at 0 K, and so no static permittivity.", "pressure_at_this_lattice_GPa": -0.1, "static_permittivity": null, "electronic_permittivity": 2.49}, "run_times": ["structure search with the learned potential PET-MAD and D3, with no result: 237 s on 16 vCPUs (Intel Xeon).", "r²SCAN+rVV10 dielectric response of the bulk crystal (14 atoms): 50 s on 16 vCPUs (AMD EPYC)."]}